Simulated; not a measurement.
{"series": "Defects between the sites in silicon, at the charge 0", "what_changes": "the guest", "about": "These values are gathered from the members' own records, and the series may have further members that aren't given here. A pair of members is compared in the methods that have both. The methods disagree on it if two put it in opposite orders, each by more than any stated margin, and it's otherwise too close to tell if one is within that margin. Signs are counted likewise. A percentage is null where the mean size is within the margin. Agreement between methods doesn't show that they're right.", "quantities": [{"quantity": "the relaxation volume, in Å³", "methods_and_checks": ["Plane-wave PAW DFT, from supercells' stresses, with each method on its own lattice. Against measurements, and as a share of their mean size, HSE06 missed the volumes of 12 dopants in Si, Ge, GaAs and diamond by 20% on average, the pressure shifts of 16 levels in Si, Ge, GaAs and InP by 19%, and the traceless dipoles of 6 defects in Si and diamond by 26%, with every clear sign right. Most of those levels' shifts are largely the band's own. No other host was checked, and so no oxide or nitride."], "members": [{"member": "an interstitial As", "HSE06": 19.3, "DD-r²SCAN": 19.8, "r²SCAN": 19.7}, {"member": "an interstitial C", "HSE06": 7.8, "DD-r²SCAN": 7.9, "r²SCAN": 7.9}, {"member": "an interstitial Ca", "HSE06": 18.3, "DD-r²SCAN": 18.8, "r²SCAN": 19.0}, {"member": "an interstitial Cl", "HSE06": 18.2, "DD-r²SCAN": 18.7, "r²SCAN": 18.7}, {"member": "an interstitial Co", "HSE06": 5.9, "DD-r²SCAN": 5.7, "r²SCAN": 5.6}, {"member": "an interstitial Cu", "HSE06": 4.8, "DD-r²SCAN": 4.3, "r²SCAN": 4.1}, {"member": "an interstitial Fe", "HSE06": 1.1, "DD-r²SCAN": 0.7, "r²SCAN": 0.2}, {"member": "an interstitial Ge", "HSE06": 15.3, "DD-r²SCAN": 15.2, "r²SCAN": 15.1}, {"member": "an interstitial Hf", "HSE06": 11.3, "DD-r²SCAN": 11.3, "r²SCAN": 11.1}, {"member": "an interstitial Ir", "HSE06": 11.7, "DD-r²SCAN": 11.9, "r²SCAN": 11.8}, {"member": "an interstitial Mg", "HSE06": 10.2, "DD-r²SCAN": 10.1, "r²SCAN": 10.1}, {"member": "an interstitial Mn", "HSE06": 3.5, "DD-r²SCAN": 2.8, "r²SCAN": 2.1}, {"member": "an interstitial Mo", "HSE06": 2.8, "DD-r²SCAN": 3.0, "r²SCAN": 2.9}, {"member": "an interstitial N", "HSE06": 4.3, "DD-r²SCAN": 4.6, "r²SCAN": 4.5}, {"member": "an interstitial Nb", "HSE06": 7.1, "DD-r²SCAN": 7.6, "r²SCAN": 7.4}, {"member": "an interstitial Ni", "HSE06": 4.7, "DD-r²SCAN": 4.4, "r²SCAN": 4.3}, {"member": "an interstitial O", "HSE06": 12.6, "DD-r²SCAN": 12.4, "r²SCAN": 12.4}, {"member": "an interstitial Os", "HSE06": 1.3, "DD-r²SCAN": 1.1, "r²SCAN": 0.9}, {"member": "an interstitial Pd", "HSE06": 8.0, "DD-r²SCAN": 7.7, "r²SCAN": 7.8}, {"member": "an interstitial Pt", "HSE06": 13.7, "DD-r²SCAN": 13.9, "r²SCAN": 14.0}, {"member": "an interstitial Re", "HSE06": 0.1, "DD-r²SCAN": 0.1, "r²SCAN": -0.1}, {"member": "an interstitial Rh", "HSE06": 4.1, "DD-r²SCAN": 3.7, "r²SCAN": 3.5}, {"member": "an interstitial Ru", "HSE06": 2.7, "DD-r²SCAN": 2.5, "r²SCAN": 2.2}, {"member": "an interstitial Sc", "HSE06": 10.8, "DD-r²SCAN": 11.3, "r²SCAN": 11.2}, {"member": "an interstitial Si", "HSE06": 12.5, "DD-r²SCAN": 12.4, "r²SCAN": 12.2}, {"member": "an interstitial Ta", "HSE06": 6.4, "DD-r²SCAN": 6.5, "r²SCAN": 6.3}, {"member": "an interstitial Tc", "HSE06": 1.1, "DD-r²SCAN": 1.1, "r²SCAN": 0.8}, {"member": "an interstitial Ti", "HSE06": 5.6, "DD-r²SCAN": 5.8, "r²SCAN": 5.5}, {"member": "an interstitial W", "HSE06": 2.4, "DD-r²SCAN": 2.5, "r²SCAN": 2.4}, {"member": "an interstitial Y", "HSE06": 20.1, "DD-r²SCAN": 21.0, "r²SCAN": 21.0}, {"member": "an interstitial Zn", "HSE06": 10.3, "DD-r²SCAN": 9.6, "r²SCAN": 9.3}, {"member": "an interstitial Zr", "HSE06": 13.0, "DD-r²SCAN": 13.6, "r²SCAN": 13.5}, {"member": "an interstitial vanadium", "HSE06": 4.4, "DD-r²SCAN": 4.4, "r²SCAN": 4.0}], "agreement": {"margin": 0.7, "all methods": {"on_each_member's_sign": {"agree": 31, "disagree": 0, "too_close_to_tell": 2}, "on_each_pair's_order": {"agree": 485, "disagree": 0, "too_close_to_tell": 43}}, "DD-r²SCAN against HSE06": {"on_each_member's_sign": {"agree": 31, "disagree": 0, "too_close_to_tell": 2}, "on_each_pair's_order": {"agree": 486, "disagree": 0, "too_close_to_tell": 42}, "mean_difference": 0.0303, "mean_absolute_difference_as_percent_of_the_mean_size": 3.6, "mean_absolute_difference_in_changes_between_members_as_percent_of_their_mean_size": 6.6}, "r²SCAN against HSE06": {"on_each_member's_sign": {"agree": 31, "disagree": 0, "too_close_to_tell": 2}, "on_each_pair's_order": {"agree": 486, "disagree": 0, "too_close_to_tell": 42}, "mean_difference": -0.121, "mean_absolute_difference_as_percent_of_the_mean_size": 4.7, "mean_absolute_difference_in_changes_between_members_as_percent_of_their_mean_size": 8.4}}}]}